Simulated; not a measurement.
{"formula": "Rh4Zn3Ge", "space_group": "R-3m", "property": "Bader charges", "method": {"name": "r²SCAN, with Bader's analysis of the density", "program": "our DFT code", "known_error": "In our tests on over 100 crystals, our DFT code's and VASP's mean charges of an element differed by 0.01 e in the median, and by about 0.3 e at most, in perchlorates, where our DFT code's match a calculation with all the electrons."}, "notes": ["Sites are numbered by element in the order of the structure's list, and are given only where an element's atoms differ by 0.05 e or more.", "A Bader charge is not an oxidation state: in a salt it's usually smaller, and in an alloy it also counts how the atoms share the space.", "Our own script averages the atoms' charges, and gives any maximum of the density on a bond between two like atoms of a non-metal or metalloid to those atoms.", "Electrons between the atoms, as in an electride, count as an atom's unless the density has a maximum there."], "values": {"mean_charges_e": {"Rh": -0.49, "Zn": 0.5, "Ge": 0.49}, "charges_of_unlike_sites_e": {"Rh1": -0.46, "Rh2": -0.53}, "mean_basin_volumes_Å3": {"Rh": 15.9, "Zn": 10.4, "Ge": 11.9}}, "structure": {"cell": {"a": 4.229, "c": 20.66}, "sites": [["Rh", "6c", 0, 0, 0.1282], ["Rh", "6c", 0, 0, 0.3789], ["Zn", "3a", 0, 0, 0], ["Zn", "6c", 0, 0, 0.2547], ["Ge", "3b", 0, 0, 0.5]], "relaxed_in": "r²SCAN", "starting_structure": "a guess, made by putting other elements into another crystal's structure, and relaxing or resizing it with learned potentials"}, "ground_state": {"method": "r²SCAN", "program": "our DFT code", "energy_above_hull_meV_per_atom": 0, "magnetic_order": "none"}, "run_times": {"this_property": ["Our DFT code, r²SCAN single point with Bader charges (8 atoms, 864 k-points): 23 s on 4 vCPUs (AMD EPYC)."]}}